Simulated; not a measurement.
{"title": "Diffusion of In through NbC, as an interstitial", "series": ["Guests in NbC, between the sites", "In in conducting carbides, between the sites"], "method": "Plane-wave PAW DFT in our DFT code, in a neutral periodic cell of the ideal crystal, of fixed size, at 0 K, with no zero-point energy or spin–orbit coupling. The learned potentials PET-MAD-S 1.6 and PET-OMat-S 1.0 proposed starting structures, and give none of the values. r²SCAN relaxed them with quicker settings: a 2×2×2 k-mesh, a smearing of 0.2 eV, coarser grids, larger cores for a host's late metals, and plane waves that fade out around 390 eV. r²SCAN's energies are single points at those structures, on a 5×5×5 mesh (interpolated from a coarser one) with that cutoff at 390 eV and a search for lower electronic and magnetic states, and are extrapolated from a smearing of 0.1 eV to none. PBEsol, RPBE and optB86b-vdW gave single points on the coarse mesh, with spin only where r²SCAN has moments and with those structures stretched to each one's own lattice, and take r²SCAN's correction for the mesh.", "search": "As the barrier was high, each potential led a search of its own. In the one that is kept, the potential found 9 forms and tried 70 paths between them. Over both, r²SCAN made 36 relaxations, screened the saddles that could matter by single points, and made 19 climbing-image elastic bands, from bent starts. No saddle's vibrations were calculated. The search lets the guest push out a host atom that stays near, but adds no other defect to the ideal crystal. This is diffusion through the perfect lattice, while in a real film grain boundaries are often much faster.", "definitions": "The migration barrier is the highest saddle of the lowest path found on which the guest can travel without end, over the defect's lowest form. The highest saddle over the guest's own element is the solution energy plus the barrier. The guest comes from body-centred tetragonal In. The host's formation energy takes its carbon from diamond. A relaxation volume is by how much the defect would swell a free crystal, and directions are on the conventional cell's three axes.", "known_errors": "Interstitials' barriers in compounds haven't been checked against measurements. In tests, a final mesh 1.6 times as dense moved 9 barriers by 0.01 eV on average (0.4% of their size, and 0.03 eV at most), and 21 vacancies' formation energies by 0.03 eV on average (1.4% of their size, and 0.13 eV at most). Cells of twice the size moved 14 barriers by 0.09 eV on average (3.0% of their size, and 0.39 eV at most), and 12 vacancies' formation energies by 0.07 eV on average (2.3% of their size, and 0.29 eV at most). VASP in our DFT code's place moved 7 barriers by 0.01 eV on average (0.3% of their size, and 0.02 eV at most), and 4 vacancies' formation energies by 0.01 eV on average (0.3% of their size, and 0.02 eV at most). The search can miss a lower path or form. Of 53 routes that a test searched again, twice as hard and with other potentials, 4 ended with a saddle or a resting form over 0.1 eV lower, and 2 with one that much higher, by up to 23% of the barrier. ", "host": {"name": "NbC", "structure": "rock salt", "space_group": "Fm-3m (225)", "r²SCAN lattice constants, Å": [4.482, 4.482, 4.482], "r²SCAN bulk modulus, GPa": 311, "supercell": "128 sites, at least 12.68 Å from their images", "formation energy, eV per atom": {"r²SCAN": -0.69, "PBEsol": -0.63, "RPBE": -0.61, "optB86b-vdW": -0.65}, "r²SCAN mean Bader charges, e": {"Nb": 1.85, "C": -1.85}, "r²SCAN chemical potentials, in eV from the pure elements'": {"Nb-rich (where C vacancies cost nothing)": {"Nb": -1.32, "C": -0.06}, "C-rich": {"Nb": -1.38, "C": 0.0}}}, "values": {"migration barrier, eV": {"r²SCAN": 3.32, "PBEsol": 4.01, "RPBE": 3.58, "optB86b-vdW": 3.7}, "solution energy, eV": {"r²SCAN": 11.07, "PBEsol": 10.65, "RPBE": 10.77, "optB86b-vdW": 10.8}, "highest saddle over the guest's own element, eV": {"r²SCAN": 14.39, "PBEsol": 14.66, "RPBE": 14.35, "optB86b-vdW": 14.5}, "directions": "That barrier is for travel in all three dimensions.", "with the guest never resting on a host atom's site": {"lowest such form over the lowest of all, eV": {"r²SCAN": 1.61, "PBEsol": 2.36, "RPBE": 2.03, "optB86b-vdW": 2.09}, "migration barrier from that form, eV": {"r²SCAN": 1.72, "PBEsol": 1.65, "RPBE": 1.55, "optB86b-vdW": 1.61}}, "agreement": "r²SCAN, PBEsol, RPBE and optB86b-vdW put the migration barrier from 3.32 to 4.01 eV, a spread of 21% of r²SCAN's value."}, "rates": {"about": "Each is log₁₀ of a rate in s⁻¹, as ν exp(−E/kT) with that functional's energy. ν is 3.7 THz, the frequency in a sine-shaped well of the limiting hop's r²SCAN height, length and mass. That leaves out the entropy and the number of equivalent hops, which can add two or more decades, and an error of 0.1 eV is 0.75 decades at 400 °C.", "one interstitial's passages over the highest saddle": {"100 °C": {"r²SCAN": -32.3, "PBEsol": -41.6, "RPBE": -35.7, "optB86b-vdW": -37.4}, "400 °C": {"r²SCAN": -12.3, "PBEsol": -17.4, "RPBE": -14.2, "optB86b-vdW": -15.1}, "800 °C": {"r²SCAN": -3.0, "PBEsol": -6.3, "RPBE": -4.2, "optB86b-vdW": -4.8}}}, "the lowest form, in r²SCAN": {"form": "The guest is on a site of C, 0.08 Å from its centre. An atom of C (2.2 Å from the guest) lies off the sites, 1.5 Å from an atom of C.", "guest's nearest atoms' distances, Å": {"C": [2.16], "Nb": [2.51, 2.52, 2.56, 2.57, 2.57, 2.61]}, "guest's Bader charge, e": -0.16, "guest's Bader volume, Å³": 16.0, "guest's moment, μB": 0.0, "relaxation volume, Å³": 25.1, "atoms around the guest (x y z from it, Å)": "C 1.05 -1.57 -1.06; Nb 0.01 0.09 2.51; Nb -2.52 0.10 -0.04; Nb 0.04 2.56 -0.05; Nb 2.56 0.13 -0.17; Nb 0.11 0.14 -2.57; Nb -0.23 -2.59 0.22; C 2.11 -2.19 -0.18; C 0.17 -2.18 -2.12; C 2.26 0.05 2.18; C -2.23 0.07 2.22; C -2.19 0.06 -2.28; C 0.03 2.30 2.20; C 0.00 -2.22 2.29; C -2.30 -2.21 -0.01; C -2.22 2.30 -0.04; C 2.29 2.31 -0.06; C 0.04 2.32 -2.31; C 2.39 0.12 -2.40"}, "the highest saddle, in r²SCAN": {"on a hop in which": "the guest moves 2.22 Å", "guest's nearest atoms' distances, Å": {"C": [1.98, 1.98], "Nb": [2.36, 2.36]}, "guest's Bader charge, e": 0.83, "guest's Bader volume, Å³": 11.9, "guest's moment, μB": 0.0, "relaxation volume, Å³": 29.7, "atoms around the guest (x y z from it, Å)": "C -0.02 -1.40 -1.40; C 0.02 1.40 1.40; Nb 0.00 1.67 -1.67; Nb 0.00 -1.67 1.67; C 2.14 -1.16 1.16; C 2.14 1.16 -1.16; C -2.14 -1.16 1.16; C -2.14 1.16 -1.16; Nb -2.31 -1.19 -1.19; Nb 2.31 1.19 1.19; Nb 2.32 -1.18 -1.18; Nb -2.32 1.18 1.18"}, "path": {"about": "Energies here are r²SCAN's with the quicker settings, over form A, which is the lowest with the final ones. These hops can be repeated without end, and each round advances the guest by 1.58 Å along [0 1 1] on average.", "forms": {"A": {"energy, eV": 0.0, "form": "The guest is on a site of C, 0.08 Å from its centre. An atom of C (2.2 Å from the guest) lies off the sites, 1.5 Å from an atom of C."}, "B": {"energy, eV": 1.66, "form": "The guest lies off the sites, 1.94 Å from the nearest."}}, "hops": [{"from": "B", "to": "B", "in which": "the guest moves 2.22 Å", "top, eV": 3.29}]}, "notes_on_the_results": {"doubts": ["In PBEsol and RPBE, unlike r²SCAN, this ideal crystal would gain by forming vacancies or its elements at any chemical potentials, so they have no values at the limits. In PBEsol that may come only from a slight distortion of the perfect supercell."]}, "run_times": ["r²SCAN relaxation of the perfect supercell, in our DFT code (128 atoms): 99 s on 16 vCPUs (AMD EPYC).", "r²SCAN single points at the full cutoff, on the fine mesh with a search for lower electronic states, and on the coarse mesh, in our DFT code (128 atoms): 658 s on 16 vCPUs (AMD EPYC).", "single points in PBEsol, RPBE, optB86b-vdW, in our DFT code (128 atoms): 96 s on 8 vCPUs (AMD EPYC).", "relaxations of a reference crystal or molecule in each functional, in our DFT code, 8 runs (1 to 8 atoms): 4 to 25 s each on 8 vCPUs (AMD EPYC).", "a search for forms and paths with the learned potential PET-OMat-S 1.0, which only proposes structures (129 atoms): 1,552 s on 8 vCPUs (AMD EPYC).", "a stretch of the search for the lowest path, which is many r²SCAN relaxations and elastic bands, in our DFT code, 2 runs (129 atoms): 200 to 237 s each on one H100.", "a search for forms and paths with the learned potential PET-MAD-S 1.6, which only proposes structures (129 atoms): 7,387 s on 8 vCPUs (AMD EPYC).", "r²SCAN single points at the full cutoff, on the fine mesh with a search for lower electronic states, and on the coarse mesh, in our DFT code, 4 runs (129 atoms): 24 to 30 s each on one H100.", "single points in PBEsol, RPBE, optB86b-vdW, in our DFT code (129 atoms): 22 s on one H100."]}